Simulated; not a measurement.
{"property": "how strain changes a point defect's energies", "host": "α-quartz", "formula": "SiO2", "defect": "Ge on a site of Si paired with a vacancy of O", "symbol": "Ge_Si–v_O", "method": "Plane-wave PAW DFT, in a supercell of 144 sites with one k-point away from Γ, Gaussian smearing of 0.01 eV and no symmetry, at 0 K and without vibrations, dispersion or spin–orbit coupling. Each charge starts from its own lowest site, structure and spin, which a search of many sites, rebonded shapes and random moves had found in r²SCAN and HSE06, without strain and with an older build. HSE06 relaxed the atoms to 0.005 eV/Å without strain, and to 0.01 at each strain of the series. DD-r²SCAN and r²SCAN each moved the atoms again, without strain. Each method has its own lattice and elastic constants, and its cutoff's middle is 510 eV in HSE06, 570 eV in DD-r²SCAN and 570 eV in r²SCAN. DD-r²SCAN is a dielectric-dependent global hybrid on r²SCAN, whose 41.7% of exact exchange is the inverse of r²SCAN's optical permittivity. G₀W₀ gives only the slope of the host's gap, on r²SCAN's orbitals and lattice and among 4×4×2 k-points, and warned that its gap or screening isn't converged. Each relaxed cell was searched for lower electronic states. A strained one starts from the unstrained structure and magnetic order, so another form may come lower under strain. Dipoles come from the stress less the perfect supercell's, averaged over the defect's own symmetry.", "known_error": "Against measurements, and as a share of their mean size, HSE06 missed the volumes of 12 dopants in Si, Ge, GaAs and diamond by 20% on average, the pressure shifts of 16 levels in Si, Ge, GaAs and InP by 19%, and the traceless dipoles of 6 defects in Si and diamond by 26%, with every clear sign right. Most of those levels' shifts are largely the band's own. No other host was checked, and so no oxide or nitride.", "definitions": "Strain and stress are positive in tension. The conventional cell's a lies along x and its b in the plane of x and y, and tensors are listed as xx, yy, zz, yz, xz and xy. The elastic dipole is minus the formation energy's slope in the strain, with the atoms' chemical potentials fixed. The relaxation volume is that energy's slope in the pressure, where 1 Å³ is 6.24 meV/GPa. It's the crystal's change of volume at a fixed number of sites. An atom's listed neighbours are only its nearest, and may leave out bonds that are over about a tenth longer. So these volumes and the series leave out the new site that a vacancy's atom may take elsewhere, which its formation volume and enthalpy would include. Under biaxial strain the crystal is a film on the named plane with a free face, and under uniaxial stress a bar along the named direction with free sides, both by linear elasticity. Slopes are for the printed orientation under each equivalent plane or direction. The series takes at each sign the one that lowers the energy most, as if the defect could turn. The values hold only for the printed form and its copies under the host's symmetry. Any form on an unlike site or along an unlike bond wasn't strained, though it can lie close in energy and have slopes of the other sign.", "notes": ["In this host relaxation volumes, and the slopes that follow from them, can depend on the supercell's size. In r²SCAN a larger supercell changed 5 of 14 tested states' relaxation volumes in this host by 12 to 26%.", "By the search it can also take the charge -2, -1 and +2, at which it wasn't strained."], "host_crystal": {"space_group": "P3_221", "a_b_c_Å": {"HSE06": [4.982, 4.982, 5.467], "DD-r²SCAN": [4.904, 4.904, 5.392], "r²SCAN": [4.919, 4.919, 5.416]}, "volume_per_atom_Å3": {"HSE06": 13.06, "DD-r²SCAN": 12.48, "r²SCAN": 12.61}, "bulk_modulus_GPa": {"HSE06": 32, "DD-r²SCAN": 36, "r²SCAN": 38}, "elastic_constants_in_HSE06_GPa": {"C11": 87, "C12": -3, "C13": 7, "C14": 20, "C24": -20, "C33": 94, "C44": 55, "C56": 20, "C66": 45}, "band_gap_eV": {"HSE06": 7.7, "DD-r²SCAN": 10.63, "r²SCAN": 6.61}, "gap_under_pressure_meV_per_GPa": {"HSE06": 105.0, "DD-r²SCAN": 129.0, "r²SCAN": 93.1, "G₀W₀": 77.2}}, "states": [{"charge": 0, "net_spin_μB": 0, "structure_in_HSE06": {"point_group_within_0.1_Å": "1", "in_words": "One Ge has 3 O at 1.76 Å and 1 Si at 2.47 Å, and lies 0.37 Å from a site of Si, which in the perfect crystal has 4 neighbours at a mean 1.61 Å. A site of O, which in the perfect crystal has 2 neighbours at a mean 1.61 Å, is empty, with 1 Ge at 1.25 Å and 1 Si at 1.36 Å from its middle. The host's other largest moves are O by 0.43 Å.", "nearest_atoms_Å": ["Ge 0.22 -0.56 0.21", "Si -0.94 1.06 -1.26", "O 0.42 -1.97 -0.83", "O 1.76 -0.38 1.05", "O -0.79 -1.19 1.51", "O -1.80 2.10 -0.39"]}, "Bader_charges_and_volumes_in_HSE06": "Ge +1.73 e and 14.2 Å³; the perfect host's O -1.68 e and 18.2 Å³; the perfect host's Si +3.35 e and 2.7 Å³", "elastic_dipole_eV": {"HSE06": [1.3, -4.8, -1.8, 4.9, -0.6, 1.8], "DD-r²SCAN": [1.2, -4.4, -1.7, 5.3, -0.5, 1.4], "r²SCAN": [0.7, -3.9, -1.6, 5.0, -0.6, 1.2]}, "relaxation_volume_Å3": {"HSE06": -8.9, "DD-r²SCAN": -7.3, "r²SCAN": -6.7}, "slopes_of_the_formation_energy": {"meV_per_%_of_biaxial_strain": {"(0 0 1)": {"HSE06": 33, "DD-r²SCAN": 30, "r²SCAN": 28}}, "meV_per_%_of_strain_under_uniaxial_stress": {"[1 0 0]": {"HSE06": 2, "DD-r²SCAN": 3, "r²SCAN": 3}, "[1 1 0]": {"HSE06": 4, "DD-r²SCAN": 2, "r²SCAN": 2}, "[0 1 0]": {"HSE06": 41, "DD-r²SCAN": 33, "r²SCAN": 30}}}}], "agreement_of_the_methods": "Each of the defect's volumes and slopes has 3 methods. Of the 3 that aren't close to zero, they agree on every sign, and their range is a median 25% of the largest size.", "series_in_HSE06": {"hydrostatic_pressure": {"volume_change_%": [-1.5, 0.0, 1.5], "pressure_GPa": [0.52, 0.0, -0.45], "band_gap_eV": [7.754, 7.702, 7.649], "charge_0": {"change_in_formation_energy_meV": [-26, 0, 28], "mean_distance_from_Ge_to_its_3_nearest_O_Å": [1.762, 1.762, 1.763], "mean_distance_from_an_empty_site_of_O_to_its_neighbours_Å": [1.308, 1.303, 1.297]}}, "biaxial_strain_on_(0 0 1)": {"strain_%": [-2.0, -1.0, 0.0, 1.0, 2.0], "stress_GPa": [-1.82, -0.88, 0.0, 0.78, 1.53], "volume_change_per_unit_strain": 1.85, "band_gap_eV": [7.834, 7.768, 7.702, 7.633, 7.55], "charge_0": {"change_in_formation_energy_meV": [-65, -33, 0, 34, 72], "mean_distance_from_Ge_to_its_3_nearest_O_Å": [1.762, 1.762, 1.762, 1.763, 1.763], "mean_distance_from_an_empty_site_of_O_to_its_neighbours_Å": [1.317, 1.31, 1.303, 1.296, 1.29]}}, "uniaxial_stress_along_[1 0 0]_unless_another_is_named": {"strain_%": [-1.0, 0.0, 1.0], "stress_GPa": [-0.8, 0.0, 0.8], "volume_change_per_unit_strain": 0.89, "band_gap_eV": [7.733, 7.702, 7.657], "charge_0": {"direction": ["[0 1 0]", null, "[1 0 0]"], "change_in_formation_energy_meV": [-38, 0, 0], "mean_distance_from_Ge_to_its_3_nearest_O_Å": [1.762, 1.762, 1.762], "mean_distance_from_an_empty_site_of_O_to_its_neighbours_Å": [1.31, 1.303, 1.302]}}}, "run_times": ["HSE06 relaxation and search for lower states of the perfect supercell, in the DFT code (144 atoms): 24 s on one H200.", "HSE06 relaxation and search for lower states, in the DFT code (143 atoms): 24 s on one H100.", "HSE06 relaxations and searches for lower states under strain of the perfect supercell, in the DFT code (144 atoms): 37 s on one H100.", "HSE06 relaxations and searches for lower states under strain of the perfect supercell, in the DFT code, 3 runs (144 atoms): 38 to 68 s each on one H200.", "HSE06 relaxations and searches for lower states under strain, in the DFT code (143 atoms): 134 s on one H100.", "DD-r²SCAN relaxation and search for lower states of the perfect supercell, in the DFT code (144 atoms): 47 s on one H200.", "DD-r²SCAN relaxation and search for lower states, in the DFT code (143 atoms): 37 s on one H100.", "r²SCAN relaxation and search for lower states of the perfect supercell, in the DFT code (144 atoms): 97 s on 8 vCPUs (AMD EPYC).", "r²SCAN relaxation and search for lower states, in the DFT code (143 atoms): 215 s on 8 vCPUs (Intel Xeon)."]}